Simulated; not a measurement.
{"film": "amorphous In–Ga–Zn oxide (In:Ga:Zn = 2:2:1)", "defect": "an added N₂ molecule", "series": "N₂ molecules in amorphous In–Ga–Zn oxide (In:Ga:Zn = 2:2:1), from site to site", "method": "Plane-wave PAW DFT in our DFT code, at the one k-point (¼, ¼, ¼) and at the film's own fixed lattice. r²SCAN found the structures, with the middle of a smooth cutoff at 330 eV in the searches and then at 540 eV. HSE06, DD-PBE0 and HISS are single points at those structures, at 510 eV. DD-PBE0 has 1/ε∞ = 0.278 of exact exchange, by the film's calculated ε∞, and HISS is a double range-separated hybrid. An even number of electrons was relaxed without spin, and then tested for a lower magnetic state in r²SCAN, but not in the hybrids. \"HSE06, relaxed\" is no single point, but has each structure converged again in HSE06. At each charge DFT relaxed starting structures about the site. Where a first round of those gave a form of the wanted sort, with an even number of electrons, a learned potential proposed more. The lowest form of that sort was taken, which needn't be the lowest in the cell. Where hops were searched, it then settled, step by step, into any lower minimum that it reaches with its charge kept, either over less than 0.2 eV or, if that minimum is no hop away, by a way no higher than its lowest hop. The film wasn't annealed about it. Only whole, neutral N₂ was searched. The first starts lay within about 3.5 Å of the chosen O, and were followed wherever they relaxed to. No dispersion correction was added, which would lower a molecule's energy in the film. Its turning and rattling are treated as harmonic vibrations, which is crude in a wide void. A hop moves the defect by over 1.5 Å, or changes which anions are bonded to each other. It keeps its charge all the way, and in r²SCAN has a barrier back of at least 0.15 eV. Ways on which the charge leaves for a band weren't aimed at, and don't count. A hop may only cross the void that it's in, and leaving that can take several times as much, so the lowest doesn't show how mobile it is. It starts beside its cell's widest void, so the barriers to leaving that are probably higher than those between narrower places. A hop's barrier is r²SCAN's highest saddle over the start, with no zero-point energy or correction for images. Where it has several, those within 0.1 eV of that one were tested too, and some lower ones, as where its prefactor is large. Its rate adds the waiting time over any of them that lengthens the wait by a quarter or more in some method. An untested one may still be the slowest. A rate is along that one way, and counts no time in any minimum but the start. A hop's end may fall further. A single hop may be undone, so these aren't the activation energies of diffusion. Climbing-image nudged elastic bands (NEBs) ran towards the likeliest neighbouring minima. A saddle was sought at each hump, and any that converged was relaxed down both sides, until saddles, or NEBs with no hump, joined the two ends, or a few rounds had run. The lowest hops found are given, with each sort of end in turn. Rates are from harmonic transition-state theory with quantum modes and no thermal expansion, times Skodje and Truhlar's tunnelling factor for a parabolic barrier. A prefactor is one saddle's rate divided by exp(−barrier/kT), so it includes the zero-point energy, which the barrier leaves out. Every method's rate has r²SCAN's prefactor, in which any other mode within 15 cm⁻¹ of zero counts as 15. The modes are the whole cell's, at the lower cutoff. Structures and charges are r²SCAN's. A way that was still unjoined after a few rounds of NEBs was dropped, unless those put it under every joined hop, in which case more were run. In, Ga and Zn count as bonded to O, F or N within 2.65, 2.35 and 2.5 Å, and to Cl within 0.35 more. Two anions are bonded within 2.1 Å, or 2.3 with Cl. A metal's count of O leaves out an added O₂. Its bond to O is broken or made if it passes that length by 0.15 Å on both sides.", "film's_making": "The film is modelled by 8 cubic, periodic and stoichiometric cells of 168 atoms, with no surface and no hydrogen of their own. A learned potential cooled each from a melt, at 10 K/ps from 1,900 to 700 K, at no pressure. r²SCAN relaxed the cells to zero pressure, though a cube keeps a shear stress of about 1 GPa, and aged them: it put a vacancy (neutral, and +2) or a proton at each O, or a hydride beside each metal atom, relaxed, undid that and relaxed again, and kept any form that was over 0.04 eV lower with no O–O or metal–metal bond. A wider search can still find lower ones. A sputtered or ALD film isn't made so, and its structure may differ.", "known_errors": "At 14 sites of seven such defects in two compositions, r²SCAN's search was repeated with about twice the starts and paths. Two, of F and Cl in an O's place, found lower starts and hadn't ended. Of the others' 14 lowest barriers, eight stayed within 0.05 eV, and six fell, by 3 to 23%, so a lower hop is often missed. Converged again in cells four times as large, in r²SCAN at the lower cutoff, 13 barriers moved by 0.06 eV (root mean square; 4% of their mean), and one of them by about 20%. Another, which moves 26 atoms, didn't converge there. At the same structures, 94 r²SCAN barriers, none of them O₂'s, differed in VASP by 0.05 eV (root mean square; 4% of their mean), and the oxide ion's by 9%. Against the RPA at the same structures, 131 barriers of F, Cl, N₂ and the oxide ion differed by 8% in r²SCAN, 4% in HSE06, 5% in DD-PBE0 and 14% in HISS (root mean squares, over their mean of 1.3 eV). These defects' prefactors weren't tested, and nor was the harmonic approximation.", "lab_check": "We know of no measured barrier or rate that is surely this defect's, so these values are unchecked.", "cell": {"atoms": "In28 Ga28 Zn14 O98", "side_Å": 12.98, "film's_density_g/cm³": 5.88}, "site": "cell 8, site 142, an O that was chosen beside its cell's widest void", "charges": [{"charge": "0", "start": {"it_is": "an N₂ molecule", "bonds": ["N–N at 1.095 Å"], "its_anions": [{"atom": "N", "its_metals_(and_how_many_O_each_has)": "none", "Bader_charge_e": -0.1}, {"atom": "N", "its_metals_(and_how_many_O_each_has)": "none", "Bader_charge_e": -0.02}]}, "search": "12 relaxations at neighbouring places, 12 NEBs and 13 saddles, some of which may be the same", "hops": [{"hop": "N₂ moves to another place", "its_move_Å": 3.93, "saddles_on_the_way": 2, "film's_change": {"furthest_move": "N by 4.45 Å", "move_over_0.5_Å": "2 N"}, "saddle": {"its_unstable_mode_moves_most": "N", "bonds": ["N–N at 1.095 Å"], "its_anions": [{"atom": "N", "its_metals_(and_how_many_O_each_has)": "none", "Bader_charge_e": -0.02}, {"atom": "N", "its_metals_(and_how_many_O_each_has)": "none", "Bader_charge_e": -0.05}], "atoms_within_3.5_Å_of_the_moving_N_xyz": "N 0.00 0.00 0.00; N 0.98 0.01 0.49; Ga -1.04 -1.33 1.86; O 0.56 -1.39 -2.02; O 1.58 1.81 -0.85; O -0.68 0.39 2.52; O 0.14 -2.47 0.97; Ga -1.22 1.98 1.64; O -2.04 2.14 0.03; O -2.54 -1.53 0.85; In 1.64 -2.66 -0.71; O -2.38 -0.53 -2.16; O 0.43 2.82 1.97; Ga -1.08 -1.57 -2.90; Ga -3.31 -0.92 -0.67", "imaginary_wavenumber_cm⁻¹": 82}, "end": {"it_is": "an N₂ molecule", "bonds": ["N–N at 1.092 Å"], "its_anions": [{"atom": "N", "its_metals_(and_how_many_O_each_has)": "In at 2.51 Å (4 O)", "Bader_charge_e": -0.09}, {"atom": "N", "its_metals_(and_how_many_O_each_has)": "none", "Bader_charge_e": 0.02}]}, "end_over_the_start_eV": {"r²SCAN": 0.3, "HSE06": 0.23, "DD-PBE0": 0.21, "HISS": 0.12, "HSE06, relaxed": 0.22}, "barrier_eV": {"r²SCAN": 0.92, "HSE06": 0.86, "DD-PBE0": 0.85, "HISS": 0.84, "HSE06, relaxed": 0.85}, "barrier's_range_across_methods": {"eV": 0.08, "percent_of_their_mean": 9}, "zero-point_change_eV": 0.0, "rates": {"100 °C": {"prefactor_THz": 4.9, "log10_of_the_rate_per_second": {"r²SCAN": 0.3, "HSE06": 1.1, "DD-PBE0": 1.2, "HISS": 1.3, "HSE06, relaxed": 1.2}, "range_in_decades": 1.0}, "250 °C": {"prefactor_THz": 5.2, "log10_of_the_rate_per_second": {"r²SCAN": 3.9, "HSE06": 4.5, "DD-PBE0": 4.5, "HISS": 4.6, "HSE06, relaxed": 4.5}, "range_in_decades": 0.7}, "400 °C": {"prefactor_THz": 5.4, "log10_of_the_rate_per_second": {"r²SCAN": 5.9, "HSE06": 6.3, "DD-PBE0": 6.3, "HISS": 6.4, "HSE06, relaxed": 6.3}, "range_in_decades": 0.6}}}], "barriers_of_the_other_hops_that_were_found,_in_r²SCAN_at_the_lower_cutoff_eV": [1.54, 2.45]}], "note_on_the_runs": "A run of rough relaxations has up to four, with the time of all and the steps of the longest.", "run_times": ["rough r²SCAN relaxations of a search, in our DFT code, 3 runs (170 atoms): 585 to 2,564 s each on 4 vCPUs (AMD EPYC, Intel Xeon).", "rough r²SCAN bands, with their saddles and descents, in our DFT code, 12 runs (170 atoms): 300 to 8,556 s each on 4 vCPUs (AMD EPYC, Intel Xeon).", "r²SCAN saddle search and single point, in our DFT code (170 atoms): 293 s on 8 vCPUs (AMD EPYC).", "single points in HSE06, DD-PBE0, HISS, with the search for lower states, in our DFT code, 2 runs (170 atoms): 45 to 47 s each on one H100.", "HSE06 saddle search and single point, in our DFT code (170 atoms): 36 s on one H100.", "r²SCAN relaxation and single point, in our DFT code (170 atoms): 289 s on 8 vCPUs (AMD EPYC).", "HSE06 relaxation and single point, in our DFT code (170 atoms): 26 s on one H100.", "the whole cell's rough r²SCAN force constants, by finite differences, in our DFT code, 2 runs (170 atoms): 220 to 232 s each on one H100."]}